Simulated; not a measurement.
{"formula": "RhPt3Al2", "space_group": "Pmc2_1", "property": "Bader charges", "method": {"name": "r²SCAN, with Bader's analysis of the density", "program": "our DFT code", "known_error": "In our tests on over 100 crystals, our DFT code's and VASP's mean charges of an element differed by 0.01 e in the median, and by about 0.3 e at most, in perchlorates, where our DFT code's match a calculation with all the electrons."}, "notes": ["Sites are numbered by element in the order of the structure's list, and are given only where an element's atoms differ by 0.05 e or more.", "A Bader charge is not an oxidation state: in a salt it's usually smaller, and in an alloy it also counts how the atoms share the space.", "Our own script averages the atoms' charges, and gives any maximum of the density on a bond between two like atoms of a non-metal or metalloid to those atoms.", "Electrons between the atoms, as in an electride, count as an atom's unless the density has a maximum there.", "The values leave out spin–orbit coupling."], "values": {"mean_charges_e": {"Rh": -0.76, "Pt": -1.21, "Al": 2.2}, "charges_of_unlike_sites_e": {"Pt1": -1.25, "Pt2": -1.4, "Pt3": -0.99}, "mean_basin_volumes_Å3": {"Rh": 17.1, "Pt": 19.8, "Al": 4.7}}, "structure": {"cell": {"a": 4.073, "b": 7.835, "c": 5.381}, "sites": [["Rh", "2a", 0, 0.0341, 0], ["Pt", "2a", 0, 0.3163, 0.3729], ["Pt", "2b", 0.5, 0.1803, 0.7041], ["Pt", "2b", 0.5, 0.4635, 0.078], ["Al", "2a", 0, 0.3461, 0.8542], ["Al", "2b", 0.5, 0.143, 0.2268]], "relaxed_in": "r²SCAN", "starting_structure": "a guess, made by putting other elements into another crystal's structure, and relaxing or resizing it with learned potentials"}, "ground_state": {"method": "r²SCAN", "program": "our DFT code", "energy_above_hull_meV_per_atom": 10, "magnetic_order": "none"}, "run_times": {"this_property": ["Our DFT code, r²SCAN single point with Bader charges (12 atoms, 504 k-points): 53 s on 4 vCPUs (AMD EPYC)."]}}